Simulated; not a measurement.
{"series": "Adsorption of the methylsilanes on Si(100)-(2×1), with one Cl on each dimer atom", "what_changes": "the number of methyl groups", "about": "These values are gathered from the members' own records, and the series may have further members that aren't given here. A pair of members is compared in the methods that have both. The methods disagree on it if two put it in opposite orders, each by more than any stated margin, and it's otherwise too close to tell if one is within that margin. Signs are counted likewise. A percentage is null where the mean size is within the margin. Agreement between methods doesn't show that they're right.", "quantities": [{"quantity": "adsorption energy, in eV", "methods_and_checks": ["Plane-wave PAW DFT, with one adsorbate in a periodic slab's cell. A learned potential proposed the poses, r²SCAN+rVV10 relaxed the best, and the other functionals took its lowest structure, which they relaxed again on metals and left as it was elsewhere, so another form may be lower in them. Each value is for the lowest structure found in which the adsorbate stays whole, counted from the clean slab and the free adsorbate, and is negative for binding. A member that reacted in every start, or in effect in its lowest structure, is missing. Reactions weren't searched for and no barrier was calculated, so a member with no remark on a lower product may be only metastable too. Members can also differ in their cell, as each one's coverage shows, and unlike surfaces in their slab's thickness and in how fully they're ended."], "members": [{"member": "SiH4", "note": "0.8 per nm²; no bond to the surface; its class is unchecked against measurements", "r²SCAN+rVV10": -0.13, "rev-vdW-DF2": -0.13, "RPBE-D3": -0.14, "HSE06-D3": -0.18, "ωB97M-V": -0.16}, {"member": "SiHMe3", "note": "0.8 per nm²; no bond to the surface; its class is unchecked against measurements", "r²SCAN+rVV10": -0.28, "rev-vdW-DF2": -0.26, "RPBE-D3": -0.28, "HSE06-D3": -0.32, "ωB97M-V": -0.31}, {"member": "SiMe4", "note": "0.8 per nm²; no bond to the surface; its class is unchecked against measurements", "r²SCAN+rVV10": -0.29, "rev-vdW-DF2": -0.27, "RPBE-D3": -0.29, "HSE06-D3": -0.33, "ωB97M-V": -0.33}], "agreement": {"margin": 0.05, "all methods": {"on_each_member's_sign": {"agree": 3, "disagree": 0}, "on_each_pair's_order": {"agree": 2, "disagree": 0, "too_close_to_tell": 1}}, "rev-vdW-DF2 against r²SCAN+rVV10": {"on_each_member's_sign": {"agree": 3, "disagree": 0}, "on_each_pair's_order": {"agree": 2, "disagree": 0, "too_close_to_tell": 1}, "mean_difference": 0.0133, "mean_absolute_difference_as_percent_of_the_mean_size": 5.7, "mean_absolute_difference_in_changes_between_members_as_percent_of_their_mean_size": 12.5}, "RPBE-D3 against r²SCAN+rVV10": {"on_each_member's_sign": {"agree": 3, "disagree": 0}, "on_each_pair's_order": {"agree": 2, "disagree": 0, "too_close_to_tell": 1}, "mean_difference": -0.00333, "mean_absolute_difference_as_percent_of_the_mean_size": 1.4, "mean_absolute_difference_in_changes_between_members_as_percent_of_their_mean_size": 6.3}, "HSE06-D3 against r²SCAN+rVV10": {"on_each_member's_sign": {"agree": 3, "disagree": 0}, "on_each_pair's_order": {"agree": 2, "disagree": 0, "too_close_to_tell": 1}, "mean_difference": -0.0433, "mean_absolute_difference_as_percent_of_the_mean_size": 18.6, "mean_absolute_difference_in_changes_between_members_as_percent_of_their_mean_size": 6.3}, "ωB97M-V against r²SCAN+rVV10": {"on_each_member's_sign": {"agree": 3, "disagree": 0}, "on_each_pair's_order": {"agree": 2, "disagree": 0, "too_close_to_tell": 1}, "mean_difference": -0.0333, "mean_absolute_difference_as_percent_of_the_mean_size": 14.3, "mean_absolute_difference_in_changes_between_members_as_percent_of_their_mean_size": 6.3}}}]}